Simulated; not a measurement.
{"series": "Sb clusters on Mo(110)", "what_changes": "the number of atoms", "about": "These values are gathered from the members' own records, and the series may have further members that aren't given here. A pair of members is compared in the methods that have both. The methods disagree on it if two put it in opposite orders, each by more than any stated margin, and it's otherwise too close to tell if one is within that margin. Signs are counted likewise. A percentage is null where the mean size is within the margin. Agreement between methods doesn't show that they're right.", "quantities": [{"quantity": "binding of the last atom, against a lone adatom, in eV", "methods_and_checks": ["Slab DFT in our DFT code, on the lowest flat and heaped clusters that a search with learned potentials and DFT found. Each semilocal method relaxed those, and any hybrid's or VASP's values are single points. A positive binding is a gain. One that breaks or much stretches a bond of the slab counts as reacted, and is used only where no other was found, or where most clusters react. A cluster is heaped if an atom sits on top of others, or stands over 1.2 Å above one and clearly further from the slab, so an upright one counts. Any other is called flat, and can be tilted, puckered or even three-dimensional. Either may be a saddle. This method missed our own marks against measurements. In r²SCAN+rVV10, dimers' binding on metals had a median error of 47% (0.09 eV; always guessing the measured median gives 34%), too strong in 6 of 14, with the right sign in 10 of 11 changes over 0.1 eV. Lone atoms' binding, nearly all on metals, had a median error of 26% (0.53 eV; always guessing the measured median gives 15%), too strong in 21 of 26, with the right sign in 48 of 62 changes over 0.1 eV. Whether the flat cluster of six is the lower gave the observed wetting in 50 of 59 pairs, and wrongly said 'wets' in 9 and 'does not wet' in 0, while guessing that metals alone are wetted gets 50. No nitride, silica or passivated face was among these. The search can miss a form's lowest cluster, and the slab, its mesh or a sheet's cell can be too small. A search of twice the effort from another seed, on 25 random pairs whose surface mostly stays intact, ended over 0.1 eV lower for 8 of 129 structures and as much higher for 1 (by at most 1.2 eV, or 11% of that one's binding against free atoms). It found 6 forms that the first hadn't, and missed 3. With a denser mesh (and a metal one layer thicker) or a wider sheet, the binding per atom of 12 clusters of four against free atoms moved by at most 0.09 eV (2%). Heaped less flat moved by at most 0.11 eV (10% of its mean size), but for one case whose new search missed the lowest heap, by 2.0 eV."], "members": [{"member": "2 atoms", "r²SCAN+rVV10": -0.23, "RPBE": -0.21, "PBEsol": -0.16}, {"member": "3 atoms", "r²SCAN+rVV10": -0.24, "RPBE": -0.24, "PBEsol": -0.17}, {"member": "4 atoms", "note": "Its own record lists doubts.", "r²SCAN+rVV10": -0.46, "RPBE": -0.45, "PBEsol": -0.44}, {"member": "5 atoms", "note": "Its own record lists doubts.", "r²SCAN+rVV10": -0.07, "RPBE": -0.08, "PBEsol": 0.01}, {"member": "6 atoms", "note": "Its own record lists doubts.", "r²SCAN+rVV10": -0.14, "RPBE": -0.14, "PBEsol": -0.08}], "agreement": {"margin": 0.05, "all methods": {"on_each_member's_sign": {"agree": 4, "disagree": 0, "too_close_to_tell": 1}, "on_each_pair's_order": {"agree": 9, "disagree": 0, "too_close_to_tell": 1}}, "RPBE against r²SCAN+rVV10": {"on_each_member's_sign": {"agree": 5, "disagree": 0}, "on_each_pair's_order": {"agree": 9, "disagree": 0, "too_close_to_tell": 1}, "mean_difference": 0.004, "mean_absolute_difference_as_percent_of_the_mean_size": 3.5, "mean_absolute_difference_in_changes_between_members_as_percent_of_their_mean_size": 8.0}, "PBEsol against r²SCAN+rVV10": {"on_each_member's_sign": {"agree": 4, "disagree": 0, "too_close_to_tell": 1}, "on_each_pair's_order": {"agree": 9, "disagree": 0, "too_close_to_tell": 1}, "mean_difference": 0.06, "mean_absolute_difference_as_percent_of_the_mean_size": 26.3, "mean_absolute_difference_in_changes_between_members_as_percent_of_their_mean_size": 14.8}}}, {"quantity": "heaped less flat, for the whole cluster (positive if flat is lower), in eV", "methods_and_checks": ["Slab DFT in our DFT code, on the lowest flat and heaped clusters that a search with learned potentials and DFT found. Each semilocal method relaxed those, and any hybrid's or VASP's values are single points. A positive binding is a gain. One that breaks or much stretches a bond of the slab counts as reacted, and is used only where no other was found, or where most clusters react. A cluster is heaped if an atom sits on top of others, or stands over 1.2 Å above one and clearly further from the slab, so an upright one counts. Any other is called flat, and can be tilted, puckered or even three-dimensional. Either may be a saddle. This method missed our own marks against measurements. In r²SCAN+rVV10, dimers' binding on metals had a median error of 47% (0.09 eV; always guessing the measured median gives 34%), too strong in 6 of 14, with the right sign in 10 of 11 changes over 0.1 eV. Lone atoms' binding, nearly all on metals, had a median error of 26% (0.53 eV; always guessing the measured median gives 15%), too strong in 21 of 26, with the right sign in 48 of 62 changes over 0.1 eV. Whether the flat cluster of six is the lower gave the observed wetting in 50 of 59 pairs, and wrongly said 'wets' in 9 and 'does not wet' in 0, while guessing that metals alone are wetted gets 50. No nitride, silica or passivated face was among these. The search can miss a form's lowest cluster, and the slab, its mesh or a sheet's cell can be too small. A search of twice the effort from another seed, on 25 random pairs whose surface mostly stays intact, ended over 0.1 eV lower for 8 of 129 structures and as much higher for 1 (by at most 1.2 eV, or 11% of that one's binding against free atoms). It found 6 forms that the first hadn't, and missed 3. With a denser mesh (and a metal one layer thicker) or a wider sheet, the binding per atom of 12 clusters of four against free atoms moved by at most 0.09 eV (2%). Heaped less flat moved by at most 0.11 eV (10% of its mean size), but for one case whose new search missed the lowest heap, by 2.0 eV."], "members": [{"member": "3 atoms", "r²SCAN+rVV10": 3.02, "RPBE": 2.65, "PBEsol": 2.92}, {"member": "6 atoms", "note": "Its own record lists doubts.", "r²SCAN+rVV10": 4.39, "RPBE": 3.84, "PBEsol": 4.19}], "agreement": {"margin": 0.05, "all methods": {"on_each_member's_sign": {"agree": 2, "disagree": 0}, "on_each_pair's_order": {"agree": 1, "disagree": 0}}, "RPBE against r²SCAN+rVV10": {"on_each_member's_sign": {"agree": 2, "disagree": 0}, "on_each_pair's_order": {"agree": 1, "disagree": 0}, "mean_difference": -0.46, "mean_absolute_difference_as_percent_of_the_mean_size": 12.4, "mean_absolute_difference_in_changes_between_members_as_percent_of_their_mean_size": 13.1}, "PBEsol against r²SCAN+rVV10": {"on_each_member's_sign": {"agree": 2, "disagree": 0}, "on_each_pair's_order": {"agree": 1, "disagree": 0}, "mean_difference": -0.15, "mean_absolute_difference_as_percent_of_the_mean_size": 4.0, "mean_absolute_difference_in_changes_between_members_as_percent_of_their_mean_size": 7.3}}}]}